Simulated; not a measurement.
{"material": "F-43m ZnSe(110) on P-3m1 CaMg₂N₂(10-11)", "family": "junctions of semiconductors and insulators", "design": {"substrate": "CaMg2N2", "film": "ZnSe", "fit": 1}, "method": "One abrupt interface between two stoichiometric slabs in vacuum, at 0 K, with the film strained to the substrate. Indices are on the axes of each space group's standard setting. Each crystal was relaxed beforehand in r²SCAN+rVV10 in VASP. The learned potential PET-MAD ranked its faces and endings, and with D3 chose the arrangement, and but for magnetic metals and some other magnets set the film's thinning and inner displacements and each slab's far face, which DFT holds as they are. r²SCAN+rVV10 in our DFT code (PAW, 480 eV, dipole correction) relaxed up to 6 Å on each side of the interface, and the same atoms of each slab alone, for up to three pairs of endings. The values are those of the pair with the highest work of separation less the cost of its two cuts, which is the potential's less what the bare slabs gain in DFT. Band edges are those of the unstrained bulk crystals in HSE06, plus any spin–orbit shift from r²SCAN in VASP, lined up by the atoms' potentials in each slab's middle, and followed to the interface along any field there.", "check_against_measurements": {"summary": "The valence offsets were compared with published measurements on 103 pairs, whatever face was measured, and the conduction offsets on 40, many of them derived from measured gaps. They were 0.91 and 0.93 eV off (root mean square). Half of the valence offsets were within 0.38 eV, but 19 missed by over 1 eV, and the worst by 3.9 eV. Sorted afterwards, those with a face that is said to be made neutral by a partly filled plane, or with a warning of a field, did no better than predicting no change, and those with a gap of over 6 eV were about 1.2 eV off. The work and the dipole are unchecked. About a fifth of the library was added after this comparison: most of its magnets, ordered alloys and semimetals, every crystal of over 24 atoms, and those with Pr, Nd or a noble gas.", "properties": {"valence offset": {"bar": "missed, with a mean error in a change of 0.92 eV, against a bar of 0.35 and 1.76 for predicting no change", "least_change_taken_as_resolved": "0.95 eV"}, "conduction offset": {"bar": "missed, with a mean error in a change of 0.70 eV, against a bar of 0.35 and 1.42 for predicting no change", "least_change_taken_as_resolved": "0.95 eV"}}}, "known_limit": "Our DFT code often warns that a k-mesh, which is shifted off Γ, lacks the crystal's symmetry. For 107 bulk crystals with that warning, the HSE06 gaps were within 0.1 eV of VASP's. Its effect on the slabs is untested.", "warnings": ["Nothing tests how far the two crystals would react in time, or whether this interface could be grown. Other faces, endings or oxygen contents can give very different values."], "substrate": {"formula": "CaMg2N2", "space_group": "P-3m1", "lattice_lengths_A": [3.523, 3.523, 6.041], "face": "(10-11)", "cells_in_the_ending": 1, "outer_planes_before_relaxing": "Mg, CaN at 0.7 Å, N at 1.0 Å, Mg at 1.7 Å", "on_the_relaxed_bare_face": "each element's outermost atom lies at a depth of 0.0 Å for Mg, 0.5 Å for N and 0.6 Å for Ca", "hse06_gap_eV": 3.31, "r2scan_rvv10_gap_without_spin_orbit_coupling_eV": 2.78, "spin_orbit_coupling_included": false, "bare_ionisation_energy_eV": 3.79, "bare_electron_affinity_eV": 0.49}, "film": {"formula": "ZnSe", "space_group": "F-43m", "lattice_lengths_A": [5.645, 5.645, 5.645], "face": "(110)", "cells_in_the_ending": 1, "outer_planes_before_relaxing": "ZnSe, ZnSe at 2.0 Å", "on_the_relaxed_bare_face": "each element's outermost atom lies at a depth of 0.0 Å for Se and 0.6 Å for Zn", "note": "The lattice lengths are the unstrained crystal's, and the bare levels the strained film's.", "hse06_gap_eV": 2.34, "r2scan_rvv10_gap_without_spin_orbit_coupling_eV": 1.87, "spin_orbit_coupling_included": true, "bare_ionisation_energy_eV": 6.16, "bare_electron_affinity_eV": 3.82}, "fit": "5 cells of ZnSe(110) on 5 of CaMg₂N₂(10-11), with [1-12] along [2-1-1-3], in 119.2 Å² and 275 atoms; the film is strained by +4.8% and +1.0% in the plane and −1.7% along its normal", "values": {"valence_offset_eV": -0.9, "conduction_offset_eV": -1.87, "work_of_separation_J_per_m2": 0.56, "shortest_distance_across_A": 1.96, "interface_dipole_eV": 1.47, "alignment": "staggered (type II), with the lower conduction edge in ZnSe and the higher valence edge in CaMg₂N₂"}, "standard_errors": {}, "definitions": {"valence_offset_eV": "The film's valence edge less the substrate's.", "conduction_offset_eV": "The film's conduction edge less the substrate's.", "work_of_separation_J_per_m2": "The energy to part the interface into two relaxed slabs, with the film still strained.", "shortest_distance_across_A": "The shortest distance between an atom of the substrate and one of the film.", "interface_dipole_eV": "How far joining raises the film's levels against the substrate's, from where a common vacuum level puts them."}, "search": ["the learned potential PET-MAD, with D3's dispersion, relaxed 32 placings, and has a work of separation of 0.67 J/m² for this one", "CaMg₂N₂ ends, before relaxing and in one cell of its face, in Mg, CaN at 0.7 Å, N at 1.0 Å, Mg at 1.7 Å", "ZnSe ends, before relaxing and in one cell of its face, in ZnSe, ZnSe at 2.0 Å"], "other_endings": [], "bonding": "shortest distance across 1.96 Å (Zn–N, the film's atom first); contacts within 1.17 times their covalent radii and 0.7 Å of both atoms' shortest: Zn–N 1.7 per nm² at 1.96–2.00 Å, Se–Mg 2.5 per nm² at 2.66–2.92 Å, Se–Ca 2.5 per nm² at 2.88–3.24 Å", "structure": {"cell_A": [[1.762, 6.768, 0.0], [-15.854, 6.768, 0.0], [0.0, 0.0, 51.2]], "symbols": "Mg N Ca N Mg Mg N Ca N Mg Mg N Ca N Mg Mg N Ca N Mg Mg N Ca N Mg Mg N Ca N Mg Mg N Ca N Mg Mg N Ca N Mg Mg N Ca N Mg Mg N Ca N Mg Mg N Ca N Mg Mg N Ca N Mg Mg N Ca N Mg Mg N Ca N Mg Mg N Ca N Mg Mg N Ca N Mg Mg N Ca N Mg Mg N Ca N Mg Mg N Ca N Mg Mg N Ca N Mg Mg N Ca N Mg Mg N Ca N Mg Mg N Ca N Mg Mg N Ca N Mg Mg N Ca N Mg Mg N Ca N Mg Mg N Ca N Mg Mg N Ca N Mg Mg N Ca N Mg Mg N Ca N Mg Mg N Ca N Mg Mg N Ca N Mg Mg N Ca N Mg Mg N Ca N Mg Mg N Ca N Mg Zn Se Zn Se Zn Se Zn Se Zn Se Zn Se Zn Se Zn Se Zn Se Zn Se Zn Se Zn Se Zn Se Zn Se Zn Se Zn Se Zn Se Zn Se Zn Se Zn Se Zn Se Zn Se Zn Se Zn Se Zn Se Zn Se Zn Se Zn Se Zn Se Zn Se Zn Se Zn Se Zn Se Zn Se Zn Se Zn Se Zn Se Zn Se Zn Se Zn Se Zn Se Zn Se Zn Se Zn Se Zn Se Zn Se Zn Se Zn Se Zn Se Zn Se", "substrate_atoms": 175, "positions_from_the_learned_potential_A": [[-12.33, 9.11, 6.71], [-10.57, 10.07, 7.25], [-12.33, 12.12, 7.35], [-12.33, 7.15, 7.68], [-10.57, 8.09, 8.34], [-10.57, 10.56, 9.3], [-12.33, 11.51, 9.96], [-12.33, 6.64, 10.17], [-10.57, 8.55, 10.38], [-12.33, 9.51, 11.0], [-12.33, 11.94, 12.04], [-12.33, 6.13, 12.7], [-10.57, 8.03, 12.88], [-12.33, 9.94, 13.06], [-10.57, 10.89, 13.71], [-12.33, 6.55, 14.77], [-10.57, 7.51, 15.42], [-12.33, 9.41, 15.6], [-10.57, 11.31, 15.78], [-12.33, 12.27, 16.44], [-10.57, 7.93, 17.49], [-12.33, 8.88, 18.15], [-10.57, 10.78, 18.33], [-12.33, 12.69, 18.51], [-12.33, 6.88, 19.16], [-12.34, 9.31, 20.19], [-10.57, 10.27, 20.77], [-12.31, 12.18, 21.02], [-12.33, 7.3, 21.2], [-10.56, 8.25, 21.82], [-10.53, 10.71, 22.81], [-12.28, 11.68, 23.47], [-12.29, 6.72, 23.79], [-10.49, 8.74, 23.81], [-12.23, 9.68, 24.45], [-8.81, 9.11, 6.71], [-7.05, 10.07, 7.25], [-10.57, 5.35, 7.35], [-8.81, 7.15, 7.68], [-7.05, 8.09, 8.34], [-8.81, 3.8, 9.3], [-10.57, 4.75, 9.96], [-8.81, 6.64, 10.17], [-7.05, 8.55, 10.38], [-8.81, 9.51, 11.0], [-10.57, 5.18, 12.04], [-8.81, 6.13, 12.7], [-7.05, 8.03, 12.88], [-8.81, 9.94, 13.06], [-8.81, 4.12, 13.71], [-8.81, 6.55, 14.77], [-7.05, 7.51, 15.42], [-8.81, 9.41, 15.6], [-8.81, 4.54, 15.78], [-10.57, 5.5, 16.44], [-7.05, 7.93, 17.49], [-8.81, 8.88, 18.15], [-8.81, 4.02, 18.33], [-10.57, 5.92, 18.51], [-8.81, 6.88, 19.16], [-8.8, 9.31, 20.19], [-7.04, 10.26, 20.79], [-10.58, 5.42, 21.0], [-8.8, 7.3, 21.19], [-7.06, 8.25, 21.89], [-8.83, 3.95, 22.8], [-10.58, 4.94, 23.42], [-8.9, 6.72, 23.8], [-7.03, 8.77, 23.9], [-8.78, 9.72, 24.51], [-5.29, 9.11, 6.71], [-5.29, 3.3, 7.25], [-7.04, 5.35, 7.35], [-5.29, 7.15, 7.68], [-3.53, 8.09, 8.34], [-5.28, 3.8, 9.3], [-7.05, 4.75, 9.96], [-5.29, 6.64, 10.17], [-3.52, 8.55, 10.38], [-5.29, 9.51, 11.0], [-7.05, 5.18, 12.04], [-5.28, 6.13, 12.7], [-3.52, 8.03, 12.88], [-7.05, 3.17, 13.06], [-5.28, 4.12, 13.71], [-5.28, 6.55, 14.77], [-3.52, 7.51, 15.42], [-5.28, 9.41, 15.6], [-5.28, 4.54, 15.78], [-7.05, 5.5, 16.44], [-3.52, 7.93, 17.49], [-5.28, 8.88, 18.15], [-5.28, 4.02, 18.33], [-7.05, 5.92, 18.51], [-5.28, 6.88, 19.16], [-5.27, 9.29, 20.23], [-5.29, 3.45, 20.92], [-7.08, 5.44, 21.03], [-5.27, 7.31, 21.25], [-3.55, 8.24, 22.0], [-5.34, 4.06, 22.88], [-7.11, 4.94, 23.46], [-5.49, 6.74, 23.96], [-3.62, 8.79, 24.38], [-7.2, 3.13, 24.64], [-0.0, 2.34, 6.71], [-14.09, 10.07, 7.25], [0.0, 5.35, 7.35], [-0.0, 0.38, 7.68], [-14.1, 8.09, 8.34], [-14.09, 10.56, 9.3], [0.0, 4.75, 9.96], [-14.09, 13.4, 10.17], [-14.09, 8.55, 10.38], [-0.0, 2.75, 11.0], [-0.0, 5.18, 12.04], [-14.09, 12.9, 12.7], [-14.09, 8.03, 12.88], [-0.0, 3.17, 13.06], [-14.09, 10.89, 13.71], [-14.09, 13.32, 14.77], [-14.09, 7.51, 15.42], [0.0, 2.64, 15.6], [-14.09, 11.31, 15.78], [0.0, 5.5, 16.44], [-14.09, 7.93, 17.49], [0.0, 2.12, 18.15], [-14.09, 10.78, 18.33], [-0.0, 5.92, 18.51], [0.0, 0.11, 19.16], [-0.02, 2.53, 20.22], [-14.1, 10.28, 20.78], [0.03, 5.42, 21.08], [-0.02, 0.54, 21.25], [-14.1, 8.23, 21.86], [-14.02, 10.7, 22.81], [0.07, 4.89, 23.52], [-13.91, 13.34, 23.99], [-14.0, 8.79, 23.82], [0.17, 3.0, 24.54], [-3.53, 2.34, 6.71], [-1.76, 3.3, 7.25], [-3.52, 5.35, 7.35], [-1.76, 7.15, 7.68], [-1.77, 1.32, 8.34], [-1.76, 3.8, 9.3], [-3.52, 4.75, 9.96], [-1.76, 6.64, 10.17], [-1.76, 1.79, 10.38], [-3.52, 2.75, 11.0], [-3.52, 5.18, 12.04], [-1.76, 6.13, 12.7], [-1.76, 1.27, 12.88], [-3.52, 3.17, 13.06], [-1.76, 4.12, 13.71], [-1.76, 6.55, 14.77], [0.0, 7.51, 15.42], [-3.52, 2.64, 15.6], [-1.76, 4.54, 15.78], [-3.52, 5.5, 16.44], [-1.76, 1.16, 17.49], [-3.52, 2.12, 18.15], [-1.76, 4.02, 18.33], [-3.52, 5.92, 18.51], [-1.76, 6.88, 19.16], [-3.52, 2.52, 20.27], [-1.76, 3.46, 20.91], [-3.51, 5.43, 21.09], [-1.77, 7.32, 21.33], [-1.75, 1.46, 22.01], [-1.74, 3.95, 22.93], [-3.53, 4.9, 23.5], [-1.76, 6.57, 23.96], [-1.78, 2.14, 24.21], [-3.61, 3.19, 24.67], [-6.84, 9.22, 43.88], [-4.54, 8.87, 44.49], [-10.02, 11.64, 42.48], [-9.34, 4.22, 42.42], [-7.01, 9.6, 40.44], [-8.46, 7.59, 40.47], [-10.01, 11.64, 38.5], [-9.35, 4.22, 38.5], [-7.02, 9.61, 36.54], [-8.46, 7.61, 36.54], [-10.01, 11.64, 34.58], [-9.35, 4.22, 34.58], [-7.02, 9.61, 32.62], [-8.46, 7.61, 32.62], [-9.97, 11.62, 30.73], [-9.31, 4.21, 30.64], [-6.89, 9.61, 28.7], [-8.43, 7.64, 28.73], [-9.88, 11.38, 27.36], [-9.34, 4.23, 26.75], [-4.73, 3.81, 43.88], [-2.43, 3.45, 44.49], [-7.9, 6.22, 42.48], [-5.47, 5.57, 42.42], [-4.9, 4.19, 40.44], [-4.58, 8.94, 40.47], [-7.9, 6.23, 38.5], [-5.47, 5.57, 38.5], [-4.91, 4.2, 36.54], [-4.59, 8.96, 36.54], [-7.9, 6.23, 34.58], [-5.47, 5.57, 34.58], [-4.91, 4.2, 32.62], [-4.59, 8.96, 32.62], [-7.84, 6.22, 30.71], [-5.44, 5.57, 30.63], [-4.82, 4.23, 28.64], [-4.52, 8.98, 28.5], [-7.63, 5.93, 27.26], [-5.39, 5.63, 26.68], [-0.85, 5.16, 43.88], [-14.41, 11.57, 44.49], [-4.03, 7.58, 42.48], [-1.59, 6.93, 42.42], [-1.02, 5.54, 40.44], [-2.47, 3.53, 40.47], [-4.02, 7.58, 38.5], [-1.59, 6.93, 38.5], [-1.03, 5.55, 36.54], [-2.48, 3.54, 36.54], [-4.02, 7.58, 34.58], [-1.59, 6.93, 34.58], [-1.03, 5.55, 32.62], [-2.48, 3.54, 32.62], [-4.04, 7.62, 30.59], [-1.62, 6.94, 30.67], [-1.22, 5.46, 28.78], [-2.49, 3.42, 28.45], [-3.66, 8.05, 26.26], [-1.61, 6.79, 26.79], [-14.59, 6.52, 43.88], [-12.29, 6.16, 44.49], [-1.91, 2.16, 42.48], [-15.33, 8.28, 42.42], [-14.77, 6.9, 40.44], [-14.45, 11.65, 40.47], [-1.91, 2.17, 38.5], [-15.33, 8.28, 38.5], [-14.77, 6.9, 36.54], [-14.45, 11.67, 36.54], [-1.91, 2.17, 34.58], [-15.33, 8.28, 34.58], [-14.77, 6.9, 32.62], [-14.45, 11.67, 32.62], [-2.0, 2.23, 30.56], [-15.39, 8.31, 30.71], [-14.87, 6.86, 28.85], [1.27, 4.91, 28.79], [-1.74, 1.65, 26.15], [-15.22, 8.08, 26.78], [-10.72, 7.87, 43.88], [-8.42, 7.51, 44.49], [-13.89, 10.29, 42.48], [-11.46, 9.63, 42.42], [-10.89, 8.25, 40.44], [-12.33, 6.24, 40.47], [-13.89, 10.29, 38.5], [-11.46, 9.64, 38.5], [-10.89, 8.26, 36.54], [-12.34, 6.25, 36.54], [-13.89, 10.29, 34.58], [-11.46, 9.64, 34.58], [-10.89, 8.26, 32.62], [-12.34, 6.25, 32.62], [-13.9, 10.27, 30.72], [-11.46, 9.65, 30.69], [-10.84, 8.2, 28.84], [-12.38, 6.31, 28.81], [-13.82, 9.92, 27.43], [-11.48, 9.64, 26.96]], "relaxed_positions_A": [[-12.33, 9.11, 6.71], [-10.57, 10.07, 7.25], [-12.33, 12.12, 7.35], [-12.33, 7.15, 7.68], [-10.57, 8.09, 8.34], [-10.57, 10.56, 9.3], [-12.33, 11.51, 9.96], [-12.33, 6.64, 10.17], [-10.57, 8.55, 10.38], [-12.33, 9.51, 11.0], [-12.33, 11.94, 12.04], [-12.33, 6.13, 12.7], [-10.57, 8.03, 12.88], [-12.33, 9.94, 13.06], [-10.57, 10.89, 13.71], [-12.33, 6.55, 14.77], [-10.57, 7.51, 15.42], [-12.33, 9.41, 15.6], [-10.57, 11.31, 15.78], [-12.33, 12.27, 16.44], [-10.57, 7.93, 17.49], [-12.33, 8.88, 18.15], [-10.57, 10.78, 18.33], [-12.33, 12.69, 18.51], [-12.33, 6.88, 19.16], [-12.34, 9.31, 20.19], [-10.57, 10.27, 20.78], [-12.31, 12.18, 21.01], [-12.33, 7.29, 21.21], [-10.56, 8.24, 21.83], [-10.53, 10.7, 22.82], [-12.29, 11.68, 23.46], [-12.29, 6.7, 23.79], [-10.5, 8.73, 23.83], [-12.25, 9.68, 24.45], [-8.81, 9.11, 6.71], [-7.05, 10.07, 7.25], [-10.57, 5.35, 7.35], [-8.81, 7.15, 7.68], [-7.05, 8.09, 8.34], [-8.81, 3.8, 9.3], [-10.57, 4.75, 9.96], [-8.81, 6.64, 10.17], [-7.05, 8.55, 10.38], [-8.81, 9.51, 11.0], [-10.57, 5.18, 12.04], [-8.81, 6.13, 12.7], [-7.05, 8.03, 12.88], [-8.81, 9.94, 13.06], [-8.81, 4.12, 13.71], [-8.81, 6.55, 14.77], [-7.05, 7.51, 15.42], [-8.81, 9.41, 15.6], [-8.81, 4.54, 15.78], [-10.57, 5.5, 16.44], [-7.05, 7.93, 17.49], [-8.81, 8.88, 18.15], [-8.81, 4.02, 18.33], [-10.57, 5.92, 18.51], [-8.81, 6.88, 19.16], [-8.8, 9.31, 20.19], [-7.04, 10.26, 20.79], [-10.58, 5.41, 21.0], [-8.8, 7.28, 21.21], [-7.06, 8.24, 21.89], [-8.84, 3.95, 22.82], [-10.58, 4.92, 23.45], [-8.9, 6.71, 23.81], [-7.04, 8.75, 23.91], [-8.79, 9.71, 24.5], [-5.29, 9.11, 6.71], [-5.29, 3.3, 7.25], [-7.04, 5.35, 7.35], [-5.29, 7.15, 7.68], [-3.53, 8.09, 8.34], [-5.28, 3.8, 9.3], [-7.05, 4.75, 9.96], [-5.29, 6.64, 10.17], [-3.52, 8.55, 10.38], [-5.29, 9.51, 11.0], [-7.05, 5.18, 12.04], [-5.28, 6.13, 12.7], [-3.52, 8.03, 12.88], [-7.05, 3.17, 13.06], [-5.28, 4.12, 13.71], [-5.28, 6.55, 14.77], [-3.52, 7.51, 15.42], [-5.28, 9.41, 15.6], [-5.28, 4.54, 15.78], [-7.05, 5.5, 16.44], [-3.52, 7.93, 17.49], [-5.28, 8.88, 18.15], [-5.28, 4.02, 18.33], [-7.05, 5.92, 18.51], [-5.28, 6.88, 19.16], [-5.28, 9.3, 20.22], [-5.29, 3.44, 20.93], [-7.08, 5.42, 21.03], [-5.28, 7.29, 21.27], [-3.55, 8.23, 21.97], [-5.34, 4.03, 22.91], [-7.11, 4.92, 23.48], [-5.49, 6.72, 23.95], [-3.61, 8.79, 24.42], [-7.21, 3.1, 24.65], [-0.0, 2.34, 6.71], [-14.09, 10.07, 7.25], [0.0, 5.35, 7.35], [-0.0, 0.38, 7.68], [-14.1, 8.09, 8.34], [-14.09, 10.56, 9.3], [0.0, 4.75, 9.96], [-14.09, 13.4, 10.17], [-14.09, 8.55, 10.38], [-0.0, 2.75, 11.0], [0.0, 5.18, 12.04], [-14.09, 12.9, 12.7], [-14.09, 8.03, 12.88], [0.0, 3.17, 13.06], [-14.09, 10.89, 13.71], [-14.09, 13.32, 14.77], [-14.09, 7.51, 15.42], [0.0, 2.64, 15.6], [-14.09, 11.31, 15.78], [0.0, 5.5, 16.44], [-14.09, 7.93, 17.49], [0.0, 2.12, 18.15], [-14.09, 10.78, 18.33], [0.0, 5.92, 18.51], [0.0, 0.11, 19.16], [-0.01, 2.53, 20.22], [-14.1, 10.29, 20.78], [0.03, 5.41, 21.07], [-0.01, 0.53, 21.26], [-14.09, 8.24, 21.87], [-14.03, 10.7, 22.81], [0.05, 4.9, 23.51], [-13.91, 13.36, 23.94], [-14.03, 8.8, 23.84], [0.16, 3.03, 24.54], [-3.53, 2.34, 6.71], [-1.76, 3.3, 7.25], [-3.52, 5.35, 7.35], [-1.76, 7.15, 7.68], [-1.77, 1.32, 8.34], [-1.76, 3.8, 9.3], [-3.52, 4.75, 9.96], [-1.76, 6.64, 10.17], [-1.76, 1.79, 10.38], [-3.52, 2.75, 11.0], [-3.52, 5.18, 12.04], [-1.76, 6.13, 12.7], [-1.76, 1.27, 12.88], [-3.52, 3.17, 13.06], [-1.76, 4.12, 13.71], [-1.76, 6.55, 14.77], [0.0, 7.51, 15.42], [-3.52, 2.64, 15.6], [-1.76, 4.54, 15.78], [-3.52, 5.5, 16.44], [-1.76, 1.16, 17.49], [-3.52, 2.12, 18.15], [-1.76, 4.02, 18.33], [-3.52, 5.92, 18.51], [-1.76, 6.88, 19.16], [-3.52, 2.52, 20.26], [-1.76, 3.46, 20.91], [-3.53, 5.41, 21.09], [-1.77, 7.3, 21.34], [-1.75, 1.45, 21.99], [-1.75, 3.94, 22.93], [-3.53, 4.89, 23.51], [-1.76, 6.56, 23.96], [-1.78, 2.13, 24.21], [-3.6, 3.19, 24.71], [-6.84, 9.24, 43.93], [-4.55, 8.89, 44.53], [-10.02, 11.66, 42.53], [-9.35, 4.24, 42.46], [-7.02, 9.62, 40.48], [-8.46, 7.61, 40.52], [-10.02, 11.66, 38.54], [-9.35, 4.24, 38.54], [-7.02, 9.63, 36.58], [-8.47, 7.62, 36.58], [-10.02, 11.66, 34.62], [-9.35, 4.24, 34.62], [-7.02, 9.63, 32.66], [-8.47, 7.62, 32.66], [-9.96, 11.64, 30.77], [-9.31, 4.24, 30.69], [-6.88, 9.64, 28.72], [-8.43, 7.68, 28.77], [-9.86, 11.41, 27.38], [-9.32, 4.27, 26.8], [-4.73, 3.83, 43.93], [-2.43, 3.47, 44.53], [-7.91, 6.24, 42.53], [-5.47, 5.59, 42.46], [-4.91, 4.21, 40.48], [-4.59, 8.96, 40.52], [-7.91, 6.25, 38.54], [-5.47, 5.59, 38.54], [-4.91, 4.22, 36.58], [-4.59, 8.98, 36.58], [-7.91, 6.25, 34.62], [-5.47, 5.59, 34.62], [-4.91, 4.22, 32.66], [-4.59, 8.98, 32.66], [-7.85, 6.24, 30.74], [-5.45, 5.61, 30.68], [-4.8, 4.28, 28.68], [-4.5, 9.02, 28.55], [-7.61, 5.97, 27.29], [-5.34, 5.7, 26.74], [-0.86, 5.18, 43.93], [-14.41, 11.59, 44.53], [-4.03, 7.6, 42.53], [-1.6, 6.95, 42.46], [-1.03, 5.56, 40.48], [-2.47, 3.55, 40.52], [-4.03, 7.6, 38.54], [-1.6, 6.95, 38.54], [-1.03, 5.57, 36.58], [-2.48, 3.56, 36.58], [-4.03, 7.6, 34.62], [-1.6, 6.95, 34.62], [-1.03, 5.57, 32.66], [-2.48, 3.56, 32.66], [-4.04, 7.66, 30.6], [-1.64, 6.96, 30.72], [-1.24, 5.49, 28.81], [-2.48, 3.45, 28.52], [-3.68, 8.02, 26.26], [-1.61, 6.81, 26.82], [-14.6, 6.54, 43.93], [-12.3, 6.18, 44.53], [-1.92, 2.18, 42.53], [-15.34, 8.3, 42.46], [-14.77, 6.92, 40.48], [-14.45, 11.67, 40.52], [-1.92, 2.19, 38.54], [-15.34, 8.3, 38.54], [-14.78, 6.92, 36.58], [-14.46, 11.69, 36.58], [-1.92, 2.19, 34.62], [-15.34, 8.3, 34.62], [-14.78, 6.92, 32.66], [-14.46, 11.69, 32.66], [-2.02, 2.24, 30.59], [-15.4, 8.31, 30.75], [-14.89, 6.86, 28.88], [1.27, 4.9, 28.83], [-1.7, 1.56, 26.08], [-15.19, 8.04, 26.81], [-10.72, 7.89, 43.93], [-8.42, 7.53, 44.53], [-13.9, 10.3, 42.53], [-11.46, 9.65, 42.46], [-10.89, 8.27, 40.48], [-12.34, 6.26, 40.52], [-13.89, 10.31, 38.54], [-11.46, 9.66, 38.54], [-10.9, 8.28, 36.58], [-12.35, 6.27, 36.58], [-13.89, 10.31, 34.62], [-11.46, 9.66, 34.62], [-10.9, 8.28, 32.66], [-12.35, 6.27, 32.66], [-13.91, 10.27, 30.76], [-11.46, 9.67, 30.75], [-10.84, 8.22, 28.86], [-12.38, 6.32, 28.86], [-13.83, 9.91, 27.43], [-11.47, 9.67, 26.99]], "largest_force_eV_per_A": 0.068}, "run_times": ["structure search with the learned potential PET-MAD and D3 (275 atoms): 455 s on 16 vCPUs (AMD EPYC).", "r²SCAN+rVV10 potentials and edges of a bulk crystal in our DFT code, 2 runs (2 to 5 atoms): 5 s each on 16 vCPUs (AMD EPYC, Intel Xeon).", "HSE06 band edges of a bulk crystal in our DFT code, 2 runs (2 to 5 atoms): 5 to 6 s each on 16 vCPUs (AMD EPYC).", "r²SCAN+rVV10 relaxation of a slab in our DFT code, 3 runs (100 to 275 atoms): 85 to 1,202 s each on 16 vCPUs (AMD EPYC, Intel Xeon).", "r²SCAN+rVV10 single point of a slab in our DFT code, 3 runs (100 to 275 atoms): 141 to 1,059 s each on 16 vCPUs (AMD EPYC, Intel Xeon)."]}